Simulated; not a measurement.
{"subject": "Diffusion of Mo along the Σ3 (112)[1-10] symmetric tilt boundary of Rh (fcc)", "series": ["Solutes and the host's own atoms diffusing along the Σ3 (112)[1-10] symmetric tilt boundary of Rh (fcc), in which the moving element changes", "Diffusion of Mo along grain boundaries of Rh (fcc), in which the boundary changes", "Diffusion of Mo along the Σ3 (112)[1-10] symmetric tilt boundary of metals, in which the host changes"], "method": "Plane-wave PAW r²SCAN, at a cutoff of 450 eV, with no spin–orbit coupling, zero-point energy, tunnelling or entropy. The periodic cell has 128 sites and one defect, 8.5 Å from its images. Its size is fixed, as are the atoms at its second boundary, 12.6 Å away. The perfect crystal's cell has 108 sites, and meshes that are about as dense. A learned potential proposed the defect's forms and the hops between them, some of several atoms at once, within about 4.5 Å of the boundary. An optimiser of ours then relaxed on r²SCAN's forces the forms that might be lowest, and the forms and saddles of the lowest routes, aiming at 0.03 eV/Å, on 5 k-points and with a Gaussian smearing of 0.25 eV. Those runs had no spin. It passed by those of the host's hops that the potential, corrected by the case's DFT results, put about 0.3 eV or more under their route's top. Hops in which atoms pass from site to site in a ring round the cell were left out. Each relaxed hop was traced from end to end, in steps that move no atom by more than about 1 Å, so a short one may have no points but its ends and its top. No frequencies were calculated. Each energy is a single point on 33 k-points, with a search for lower electronic states, extrapolated from a smearing of 0.15 eV. There the program solves a few k-points and interpolates to the rest, and the search's trials take a coarser mesh. The other methods are such single points on r²SCAN's deciding structures, on 33 k-points, scaled to their own volume of Rh: PBEsol (360 eV, lengths × 0.9943) and RPBE (360 eV, lengths × 1.0142). Lengths, charges and moments are r²SCAN's. A route is a chain of hops that carries Mo on without end, at least partly along the named direction, and its migration barrier is its highest point over that defect's lowest form. A guest and its vacancy or extra atom travel together, within about half the cell's width, so routes on which they part are left out. Each activation energy counts from the lowest state in its own cell, so where the boundary binds the mover it can have a higher one than the crystal and still carry more. An activation energy adds the cost of forming that defect from the lowest state of Mo in the same cell, with the host's atoms taken from or given to the perfect crystal.", "known_errors": "In random cases without a gap, a second search, twice as hard and on another potential, changed the easiest direction's value by 0.03 eV on average (2% of the mean value), and by over 0.1 eV in 4 of 32, and the other direction's by 0.02 eV on average (1% of the mean value), and by over 0.1 eV in 3 of 32. In tests, mostly of metals' grain boundaries, a new search in a cell of about twice the area changed the easiest direction's value by 0.15 eV on average (8% of the mean value), and by over 0.1 eV in 7 of 12, and the other direction's by 0.13 eV on average (6% of the mean value), and by over 0.1 eV in 3 of 11. One ordered boundary or interface at 0 K isn't a real one, which is more disordered and has many routes.", "lab_check": "This sort missed its lab check, of activation energies in metals. Differences between guests in one metal were off by 0.41 eV, or 148% of their measured size. Differences between metals' self-diffusion were off by 0.50 eV, or 54% of their measured size. Most guests' measurements are of the triple product, which includes segregation, and were compared with the route's top over the guest in the perfect crystal. The median of three of our higher-energy boundaries stood for a polycrystal. Each was taken in its easiest direction, though a real polycrystal needs the harder ones too.", "clean_boundary": {"method": "r²SCAN", "crystal": "fcc", "sigma": 3, "disorientation_deg": 60.0, "energy_J_m2": 0.969, "excess_volume_A": 0.21, "work_of_separation_J_m2": 4.25, "roomiest_hole_radius_A": 2.03, "roomiest_hole_radius_in_the_bulk_A": 1.9, "repeat_in_coincidence_cells": 1, "found_by": "A search of 2,551 trials on interatomic potentials, ranked by the learned PET-MAD, varied the grains' slide, the boundary's number of atoms and its repeat, at the crystal's composition. r²SCAN relaxed the lowest candidates, and this is the lowest of those that ended soundly, or the simplest that ties with it."}, "in_the_perfect_crystal": [{"defect": "Mo on a site", "searched": {"PET-MAD": {"starts": 5, "forms": 1}, "r²SCAN": {"forms": 1}}, "forms": [{"form": "A", "Mo": {"neighbours_A": {"Rh": [2.67, 2.67, 2.67, 2.67, 2.67, 2.67, 2.67, 2.67, 2.67, 2.67, 2.67, 2.67]}, "next_atom_beyond_those_A": 3.8, "Voronoi_volume_A3": 13.5, "from_the_nearest_Rh_site_A": 0.0, "Bader_charge_e": 1.08}, "over_the_lowest_form_eV": {"r²SCAN": 0.0}}], "lowest_form_over_the_lowest_state_of_Mo_here_eV": {"r²SCAN": 0.0, "PBEsol": 0.0, "RPBE": 0.0}}, {"defect": "Mo in place of Rh, with one Rh vacancy", "searched": {"PET-MAD": {"starts": 20, "forms": 6, "paths": 12}, "r²SCAN": {"forms": 3, "paths": 2}}, "forms": [{"form": "A", "Mo": {"neighbours_A": {"Rh": [2.65, 2.65, 2.65, 2.65, 2.67, 2.67, 2.68, 2.69, 2.69, 2.69, 2.69, 2.72]}, "next_atom_beyond_those_A": 3.77, "Voronoi_volume_A3": 13.5, "from_the_nearest_Rh_site_A": 0.04, "Bader_charge_e": 1.09}, "emptiest_Rh_site_before_it_was_emptied": {"neighbours_A": {"Rh": [2.69, 2.69, 2.69, 2.69, 2.69, 2.69, 2.69, 2.69, 2.69, 2.69, 2.69, 2.69]}, "next_atom_beyond_those_A": 3.8, "Voronoi_volume_A3": 13.7}, "nearest_atom_to_that_site_now_A": 2.64, "Mo_to_that_A": 5.33, "over_the_lowest_form_eV": {"r²SCAN": 0.0}}, {"form": "B", "Mo": {"neighbours_A": {"Rh": [2.67, 2.67, 2.67, 2.67, 2.67, 2.67, 2.67, 2.67, 2.67, 2.67, 2.67, 2.68]}, "next_atom_beyond_those_A": 3.8, "Voronoi_volume_A3": 13.5, "from_the_nearest_Rh_site_A": 0.0, "Bader_charge_e": 1.09}, "emptiest_Rh_site_before_it_was_emptied": {"neighbours_A": {"Rh": [2.69, 2.69, 2.69, 2.69, 2.69, 2.69, 2.69, 2.69, 2.69, 2.69, 2.69, 2.69]}, "next_atom_beyond_those_A": 3.8, "Voronoi_volume_A3": 13.7}, "nearest_atom_to_that_site_now_A": 2.63, "Mo_to_that_A": 7.11, "over_the_lowest_form_eV": {"r²SCAN": 0.04}}, {"form": "C", "Mo": {"neighbours_A": {"Rh": [2.62, 2.62, 2.62, 2.62, 2.67, 2.67, 2.68, 2.7, 2.7, 2.7, 2.7]}, "next_atom_beyond_those_A": 3.74, "Voronoi_volume_A3": 14.3, "from_the_nearest_Rh_site_A": 0.05, "Bader_charge_e": 1.08}, "emptiest_Rh_site_before_it_was_emptied": {"neighbours_A": {"Rh": [2.69, 2.69, 2.69, 2.69, 2.69, 2.69, 2.69, 2.69, 2.69, 2.69, 2.69, 2.69]}, "next_atom_beyond_those_A": 3.8, "Voronoi_volume_A3": 13.7}, "nearest_atom_to_that_site_now_A": 2.63, "Mo_to_that_A": 2.64, "over_the_lowest_form_eV": {"r²SCAN": 0.15}}], "lowest_form_over_the_lowest_state_of_Mo_here_eV": {"r²SCAN": 1.73, "PBEsol": 1.97, "RPBE": 1.63}, "main_hops": [{"hop": 1, "between_forms": ["C", "C"], "atoms_that_move_A": [["Mo", 2.59]], "Mo_at_the_top": {"neighbours_A": {"Rh": [2.42, 2.42, 2.42, 2.43, 2.91, 2.91, 2.93, 2.93]}, "next_atom_beyond_those_A": 3.53, "Voronoi_volume_A3": 16.9, "Bader_charge_e": 1.09}, "top_over_its_two_ends_eV": {"r²SCAN": [2.05, 2.05]}, "top_over_the_lowest_form_eV": {"r²SCAN": 2.2}}], "lowest_route_in_any_direction": {"hops_in_a_repeat": 4, "repeat_A": 2.69, "highest_hop": 1, "migration_barrier_eV": {"r²SCAN": 2.2, "PBEsol": 2.26, "RPBE": 2.06}}}, {"defect": "Mo as an interstitial, or on a site beside an interstitial Rh atom", "not_calculated": "The learned potential put this defect's forms, and any routes that it found, over 1 eV above another's."}], "at_the_boundary": [{"defect": "Mo on a site", "searched": {"PET-MAD": {"starts": 22, "forms": 6}, "r²SCAN": {"forms": 4}}, "forms": [{"form": "A", "Mo": {"height_A": 4.29, "neighbours_A": {"Rh": [2.63, 2.63, 2.63, 2.66, 2.66, 2.68, 2.68, 2.7, 2.7, 2.71, 2.71, 2.74]}, "next_atom_beyond_those_A": 3.67, "Voronoi_volume_A3": 13.6, "from_the_nearest_Rh_site_A": 0.04, "Bader_charge_e": 1.09}, "over_the_lowest_form_eV": {"r²SCAN": 0.0}}], "lowest_form_over_the_lowest_state_of_Mo_here_eV": {"r²SCAN": 0.0, "PBEsol": 0.0, "RPBE": 0.0}}, {"defect": "Mo in place of Rh, with one Rh vacancy", "searched": {"PET-MAD": {"starts": 148, "forms": 124, "paths": 250}, "r²SCAN": {"forms": 12, "paths": 9, "further_tops_looked_at": 4}}, "forms": [{"form": "A", "Mo": {"height_A": 4.23, "neighbours_A": {"Rh": [2.63, 2.63, 2.64, 2.67, 2.67, 2.67, 2.67, 2.69, 2.69, 2.74, 2.75, 2.8]}, "next_atom_beyond_those_A": 3.63, "Voronoi_volume_A3": 13.7, "from_the_nearest_Rh_site_A": 0.11, "Bader_charge_e": 1.1}, "emptiest_Rh_site_before_it_was_emptied": {"height_A": 1.35, "neighbours_A": {"Rh": [2.59, 2.59, 2.64, 2.64, 2.64, 2.66, 2.66, 2.67, 2.67, 2.69, 2.69]}, "next_atom_beyond_those_A": 3.71, "Voronoi_volume_A3": 13.8}, "nearest_atom_to_that_site_now_A": 2.47, "Mo_to_that_A": 5.21, "over_the_lowest_form_eV": {"r²SCAN": 0.0}}, {"form": "B", "Mo": {"height_A": 1.23, "neighbours_A": {"Rh": [2.54, 2.58, 2.62, 2.63, 2.65, 2.68, 2.68, 2.68, 2.69, 2.73, 2.74]}, "next_atom_beyond_those_A": 3.54, "Voronoi_volume_A3": 13.9, "from_the_nearest_Rh_site_A": 0.15, "Bader_charge_e": 1.08}, "emptiest_Rh_site_before_it_was_emptied": {"height_A": 1.35, "neighbours_A": {"Rh": [2.59, 2.59, 2.64, 2.64, 2.64, 2.66, 2.66, 2.67, 2.67, 2.69, 2.69]}, "next_atom_beyond_those_A": 3.71, "Voronoi_volume_A3": 13.8}, "nearest_atom_to_that_site_now_A": 2.48, "Mo_to_that_A": 4.91, "over_the_lowest_form_eV": {"r²SCAN": 0.09}}, {"form": "C", "Mo": {"height_A": 0.53, "neighbours_A": {"Rh": [2.53, 2.58, 2.58, 2.61, 2.63, 2.64, 2.66, 2.7, 2.76]}, "next_atom_beyond_those_A": 3.17, "Voronoi_volume_A3": 15.4, "from_the_nearest_Rh_site_A": 0.21, "Bader_charge_e": 1.05}, "emptiest_Rh_site_before_it_was_emptied": {"height_A": 1.35, "neighbours_A": {"Rh": [2.59, 2.59, 2.64, 2.64, 2.64, 2.66, 2.66, 2.67, 2.67, 2.69, 2.69]}, "next_atom_beyond_those_A": 3.71, "Voronoi_volume_A3": 13.8}, "nearest_atom_to_that_site_now_A": 2.45, "Mo_to_that_A": 2.45, "over_the_lowest_form_eV": {"r²SCAN": 0.38}}, {"form": "D", "Mo": {"height_A": 1.25, "neighbours_A": {"Rh": [2.47, 2.57, 2.6, 2.64, 2.66, 2.66, 2.66, 2.69, 2.72, 2.76]}, "next_atom_beyond_those_A": 3.61, "Voronoi_volume_A3": 15.1, "from_the_nearest_Rh_site_A": 0.11, "Bader_charge_e": 1.05}, "emptiest_Rh_site_before_it_was_emptied": {"height_A": 0.53, "neighbours_A": {"Rh": [2.59, 2.59, 2.64, 2.64, 2.65, 2.65, 2.66, 2.69, 2.69, 2.72]}, "next_atom_beyond_those_A": 3.46, "Voronoi_volume_A3": 14.6}, "nearest_atom_to_that_site_now_A": 2.47, "Mo_to_that_A": 2.48, "over_the_lowest_form_eV": {"r²SCAN": 0.4}}, {"form": "E", "Mo": {"height_A": 1.28, "neighbours_A": {"Rh": [2.56, 2.57, 2.58, 2.59, 2.64, 2.65, 2.66, 2.7, 2.72, 2.74]}, "next_atom_beyond_those_A": 3.62, "Voronoi_volume_A3": 15.1, "from_the_nearest_Rh_site_A": 0.13, "Bader_charge_e": 1.05}, "emptiest_Rh_site_before_it_was_emptied": {"height_A": 0.53, "neighbours_A": {"Rh": [2.59, 2.59, 2.64, 2.64, 2.65, 2.65, 2.66, 2.69, 2.69, 2.72]}, "next_atom_beyond_those_A": 3.46, "Voronoi_volume_A3": 14.6}, "nearest_atom_to_that_site_now_A": 2.48, "Mo_to_that_A": 2.53, "over_the_lowest_form_eV": {"r²SCAN": 0.42}}, {"form": "F", "Mo": {"height_A": 0.45, "neighbours_A": {"Rh": [2.52, 2.55, 2.62, 2.63, 2.64, 2.66, 2.67, 2.68, 2.73]}, "next_atom_beyond_those_A": 3.28, "Voronoi_volume_A3": 15.4, "from_the_nearest_Rh_site_A": 0.11, "Bader_charge_e": 1.05}, "emptiest_Rh_site_before_it_was_emptied": {"height_A": 1.35, "neighbours_A": {"Rh": [2.59, 2.59, 2.64, 2.64, 2.64, 2.66, 2.66, 2.67, 2.67, 2.69, 2.69]}, "next_atom_beyond_those_A": 3.71, "Voronoi_volume_A3": 13.8}, "nearest_atom_to_that_site_now_A": 2.43, "Mo_to_that_A": 2.48, "over_the_lowest_form_eV": {"r²SCAN": 0.43}}, {"form": "G", "Mo": {"height_A": 0.51, "neighbours_A": {"Rh": [2.58, 2.59, 2.6, 2.62, 2.63, 2.64, 2.65, 2.67, 2.68, 2.69]}, "next_atom_beyond_those_A": 3.42, "Voronoi_volume_A3": 14.2, "from_the_nearest_Rh_site_A": 0.04, "Bader_charge_e": 1.06}, "emptiest_Rh_site_before_it_was_emptied": {"height_A": 0.53, "neighbours_A": {"Rh": [2.59, 2.59, 2.64, 2.64, 2.65, 2.65, 2.66, 2.69, 2.69, 2.72]}, "next_atom_beyond_those_A": 3.46, "Voronoi_volume_A3": 14.6}, "nearest_atom_to_that_site_now_A": 2.51, "Mo_to_that_A": 4.35, "over_the_lowest_form_eV": {"r²SCAN": 0.43}}], "lowest_form_over_the_lowest_state_of_Mo_here_eV": {"r²SCAN": 1.46, "PBEsol": 1.63, "RPBE": 1.36}, "main_hops": [{"hop": 1, "between_forms": ["one that isn't listed", "D"], "atoms_that_move_A": [["Rh", 2.45]], "Rh_at_the_top": {"height_A": 0.5, "neighbours_A": {"Rh": [2.45, 2.52, 2.57, 2.65, 2.65, 2.79, 2.91], "Mo": [2.95]}, "next_atom_beyond_those_A": 3.26, "Voronoi_volume_A3": 17.1, "Bader_charge_e": -0.01}, "top_over_the_lowest_form_eV": {"r²SCAN": 1.22}}, {"hop": 2, "between_forms": ["F", "one that isn't listed"], "atoms_that_move_A": [["Rh", 2.43]], "Rh_at_the_top": {"height_A": 0.42, "neighbours_A": {"Rh": [2.47, 2.52, 2.56, 2.68, 2.79, 2.95, 3.05], "Mo": [2.54]}, "next_atom_beyond_those_A": 3.27, "Voronoi_volume_A3": 17.2, "Bader_charge_e": -0.05}, "top_over_the_lowest_form_eV": {"r²SCAN": 1.22}}, {"hop": 3, "between_forms": ["F", "G"], "atoms_that_move_A": [["Rh", 2.44]], "Rh_at_the_top": {"height_A": 0.4, "neighbours_A": {"Rh": [2.47, 2.52, 2.56, 2.57, 2.67, 2.72]}, "next_atom_beyond_those_A": 3.0, "Voronoi_volume_A3": 17.2, "Bader_charge_e": 0.0}, "top_over_its_two_ends_eV": {"r²SCAN": [0.81, 0.8]}, "top_over_the_lowest_form_eV": {"r²SCAN": 1.24}}, {"hop": 4, "between_forms": ["C", "E"], "atoms_that_move_A": [["Mo", 2.34]], "Mo_at_the_top": {"height_A": 0.37, "neighbours_A": {"Rh": [2.44, 2.48, 2.52, 2.52, 2.66, 2.74, 2.91, 2.98]}, "next_atom_beyond_those_A": 3.35, "Voronoi_volume_A3": 16.8, "Bader_charge_e": 1.07}, "top_over_its_two_ends_eV": {"r²SCAN": [0.85, 0.82]}, "top_over_the_lowest_form_eV": {"r²SCAN": 1.24}}, {"hop": 5, "between_forms": ["D", "F"], "atoms_that_move_A": [["Mo", 2.38]], "Mo_at_the_top": {"height_A": 0.12, "neighbours_A": {"Rh": [2.34, 2.48, 2.51, 2.55, 2.69, 2.91]}, "next_atom_beyond_those_A": 3.02, "Voronoi_volume_A3": 17.1, "Bader_charge_e": 1.07}, "top_over_its_two_ends_eV": {"r²SCAN": [0.95, 0.93]}, "top_over_the_lowest_form_eV": {"r²SCAN": 1.36}}], "lowest_route_along_[1-10]": {"hops_in_a_repeat": 18, "repeat_A": {"[1-10]": 2.69, "[11-1]": 0.0}, "highest_hop": 4, "migration_barrier_eV": {"r²SCAN": 1.24, "PBEsol": 1.28, "RPBE": 1.18}}, "lowest_route_along_[11-1]": {"hops_in_a_repeat": 16, "repeat_A": {"[1-10]": 0.0, "[11-1]": 6.58}, "highest_hop": 5, "migration_barrier_eV": {"r²SCAN": 1.36, "PBEsol": 1.37, "RPBE": 1.29}}}, {"defect": "Mo as an interstitial, or on a site beside an interstitial Rh atom", "searched": {"PET-MAD": {"starts": 137, "forms": 28, "paths": 1107}, "r²SCAN": {"forms": 14, "paths": 13, "further_tops_looked_at": 24}}, "forms": [{"form": "A", "Mo": {"height_A": 0.65, "neighbours_A": {"Rh": [2.3, 2.31, 2.38, 2.48, 2.49, 2.51, 2.52, 2.71, 2.78]}, "next_atom_beyond_those_A": 3.41, "Voronoi_volume_A3": 12.1, "from_the_nearest_Rh_site_A": 1.91, "Bader_charge_e": 1.05}, "over_the_lowest_form_eV": {"r²SCAN": 0.0}}, {"form": "B", "Mo": {"height_A": 0.65, "neighbours_A": {"Rh": [2.29, 2.32, 2.38, 2.47, 2.5, 2.5, 2.53, 2.71, 2.78]}, "next_atom_beyond_those_A": 3.38, "Voronoi_volume_A3": 12.1, "from_the_nearest_Rh_site_A": 1.88, "Bader_charge_e": 1.05}, "over_the_lowest_form_eV": {"r²SCAN": 0.0}}, {"form": "C", "Mo": {"height_A": 0.5, "neighbours_A": {"Rh": [2.61, 2.61, 2.61, 2.63, 2.65, 2.65, 2.65, 2.68, 2.7, 2.73]}, "next_atom_beyond_those_A": 3.26, "Voronoi_volume_A3": 14.5, "from_the_nearest_Rh_site_A": 0.09, "Bader_charge_e": 1.07}, "Rh_atom_farthest_off_a_site": {"height_A": 0.63, "neighbours_A": {"Rh": [2.32, 2.34, 2.36, 2.5, 2.51, 2.53, 2.53, 2.64, 2.83]}, "next_atom_beyond_those_A": 3.37, "Voronoi_volume_A3": 12.3, "from_the_nearest_Rh_site_A": 1.91}, "Mo_to_that_A": 4.42, "host_atoms_well_off_their_sites": 1, "over_the_lowest_form_eV": {"r²SCAN": 0.33}}, {"form": "D", "Mo": {"height_A": 0.3, "neighbours_A": {"Rh": [2.5, 2.51, 2.52, 2.58, 2.59, 2.6, 2.76, 2.82, 2.85, 2.85, 3.06]}, "next_atom_beyond_those_A": 3.36, "Voronoi_volume_A3": 14.4, "from_the_nearest_Rh_site_A": 0.41, "Bader_charge_e": 1.07}, "Rh_atom_farthest_off_a_site": {"height_A": 0.64, "neighbours_A": {"Rh": [2.3, 2.37, 2.37, 2.5, 2.53, 2.55, 2.68, 2.74], "Mo": [2.5]}, "next_atom_beyond_those_A": 3.28, "Voronoi_volume_A3": 12.4, "from_the_nearest_Rh_site_A": 1.84}, "Mo_to_that_A": 2.5, "host_atoms_well_off_their_sites": 1, "over_the_lowest_form_eV": {"r²SCAN": 0.53}}], "lowest_form_over_the_lowest_state_of_Mo_here_eV": {"r²SCAN": 2.66, "PBEsol": 2.93, "RPBE": 2.42}, "main_hops": [{"hop": 1, "between_forms": ["C", "one that isn't listed"], "atoms_that_move_A": [["Rh", 2.06], ["Rh", 2.02]], "Rh_at_the_top": {"height_A": 0.62, "neighbours_A": {"Rh": [2.26, 2.38, 2.38, 2.5, 2.58, 2.58, 2.67, 2.77]}, "next_atom_beyond_those_A": 3.0, "Voronoi_volume_A3": 13.2, "Bader_charge_e": 0.01}, "top_over_the_lowest_form_eV": {"r²SCAN": 0.78}}, {"hop": 2, "between_forms": ["B", "B"], "atoms_that_move_A": [["Mo", 2.82]], "Mo_at_the_top": {"height_A": 0.16, "neighbours_A": {"Rh": [2.25, 2.27, 2.42, 2.42, 2.49]}, "next_atom_beyond_those_A": 2.93, "Voronoi_volume_A3": 13.9, "Bader_charge_e": 1.13}, "top_over_its_two_ends_eV": {"r²SCAN": [0.79, 0.79]}, "top_over_the_lowest_form_eV": {"r²SCAN": 0.8}}, {"hop": 3, "between_forms": ["B", "B"], "atoms_that_move_A": [["Mo", 2.55]], "Mo_at_the_top": {"height_A": 0.16, "neighbours_A": {"Rh": [2.25, 2.27, 2.42, 2.42, 2.49]}, "next_atom_beyond_those_A": 2.92, "Voronoi_volume_A3": 13.9, "Bader_charge_e": 1.13}, "top_over_its_two_ends_eV": {"r²SCAN": [0.8, 0.8]}, "top_over_the_lowest_form_eV": {"r²SCAN": 0.8}}, {"hop": 4, "between_forms": ["C", "D"], "atoms_that_move_A": [["Rh", 2.19], ["Rh", 1.87], ["Rh", 1.74]], "Rh_at_the_top": {"height_A": 2.31, "neighbours_A": {"Rh": [2.32, 2.38, 2.43, 2.47, 2.56, 2.61]}, "next_atom_beyond_those_A": 2.94, "Voronoi_volume_A3": 14.2, "Bader_charge_e": 0.03}, "top_over_its_two_ends_eV": {"r²SCAN": [0.52, 0.32]}, "top_over_the_lowest_form_eV": {"r²SCAN": 0.85}}], "lowest_route_along_[1-10]": {"hops_in_a_repeat": 2, "repeat_A": {"[1-10]": 2.69, "[11-1]": 0.0}, "highest_hop": 2, "migration_barrier_eV": {"r²SCAN": 0.8, "PBEsol": 0.77, "RPBE": 0.74}}, "lowest_route_along_[11-1]": {"hops_in_a_repeat": 10, "repeat_A": {"[1-10]": 0.0, "[11-1]": 6.58}, "highest_hop": 4, "migration_barrier_eV": {"r²SCAN": 0.85, "PBEsol": 0.8, "RPBE": 0.78}}}], "result": {"in the perfect crystal": {"carried_in_r²SCAN_by": "Mo in place of Rh, with one Rh vacancy", "activation_energy_eV": {"r²SCAN": 3.93, "PBEsol": 4.23, "RPBE": 3.68}}, "along [1-10]": {"carried_in_r²SCAN_by": "Mo in place of Rh, with one Rh vacancy", "activation_energy_eV": {"r²SCAN": 2.69, "PBEsol": 2.9, "RPBE": 2.53}}, "along [11-1]": {"carried_in_r²SCAN_by": "Mo in place of Rh, with one Rh vacancy", "activation_energy_eV": {"r²SCAN": 2.82, "PBEsol": 3.0, "RPBE": 2.64}}, "segregation_energy_eV_negative_if_bound": {"r²SCAN": -0.07, "PBEsol": -0.07, "RPBE": -0.06}, "easiest_top_over_the_lowest_state_in_the_perfect_crystal_eV": {"r²SCAN": 2.63, "PBEsol": 2.83, "RPBE": 2.47}, "easiest_direction_less_the_perfect_crystal_eV": {"r²SCAN": -1.24, "PBEsol": -1.33, "RPBE": -1.15}, "agreement": "The methods agree on the sign. In r²SCAN, PBEsol and RPBE the activation energy is lower along the boundary. They span 0.18 eV, or 14% of the largest.", "with_the_segregation_energy_counted": {"about": "That difference plus the segregation energy is the change in the activation energy of the flux of Mo, while it's dilute and in equilibrium with the perfect crystal. A strongly bound one soon fills its sites, and then gains less.", "easiest_direction_less_the_perfect_crystal_eV": {"r²SCAN": -1.3, "PBEsol": -1.4, "RPBE": -1.21}, "agreement": "The methods agree on the sign. In r²SCAN, PBEsol and RPBE that flux has a lower activation energy along the boundary. They span 0.19 eV, or 14% of the largest."}, "log10_rates": {"about": "The common logarithm of (kT/h) exp(−E/kT), per second, with that activation energy as E. The prefactor is assumed, and entropies and correlation are left out, so it may be off by a few powers of ten.", "at_100_C": {"easiest direction": {"r²SCAN": -23.4, "PBEsol": -26.3, "RPBE": -21.3, "spread": 5.0}, "perfect crystal": {"r²SCAN": -40.2, "PBEsol": -44.2, "RPBE": -36.8, "spread": 7.4}}, "at_400_C": {"easiest direction": {"r²SCAN": -7.0, "PBEsol": -8.6, "RPBE": -5.8, "spread": 2.8}, "perfect crystal": {"r²SCAN": -16.3, "PBEsol": -18.5, "RPBE": -14.4, "spread": 4.1}}}}, "structures": {"of": "Mo in place of Rh, with one Rh vacancy, at the boundary, relaxed in r²SCAN", "cell_A": [[5.3749, 6.5829, 0.0], [-5.3749, 6.5829, 0.0], [0.0, 0.0, 25.2378]], "boundary_at_z_A": 12.62, "symbols": "Rh Rh Rh Rh Rh Rh Rh Rh Rh Rh Rh Rh Rh Rh Rh Rh Rh Rh Rh Rh Rh Rh Rh Rh Rh Rh Rh Rh Rh Rh Rh Rh Rh Rh Rh Rh Rh Rh Rh Rh Rh Rh Rh Rh Rh Rh Rh Rh Rh Rh Rh Rh Rh Rh Rh Rh Rh Rh Rh Rh Rh Rh Rh Rh Rh Rh Rh Rh Rh Rh Rh Rh Rh Rh Rh Rh Rh Rh Rh Rh Rh Rh Rh Rh Rh Rh Rh Rh Rh Rh Rh Rh Rh Rh Rh Rh Rh Rh Rh Rh Rh Rh Rh Rh Rh Rh Rh Rh Rh Rh Rh Rh Rh Rh Rh Rh Rh Rh Rh Rh Rh Rh Rh Rh Rh Rh Mo", "lowest_form_A": [[-2.02, 8.16, 0.53], [-0.67, 12.62, 1.35], [-2.02, 10.4, 1.97], [-2.02, 7.1, 23.27], [-0.67, 9.33, 23.89], [-2.02, 11.45, 24.7], [0.67, 1.58, 0.53], [2.02, 6.04, 1.35], [0.67, 3.81, 1.97], [0.67, 0.52, 23.27], [2.02, 2.74, 23.89], [0.67, 4.87, 24.7], [0.67, 8.16, 0.53], [2.02, 12.62, 1.35], [0.67, 10.4, 1.97], [0.67, 7.1, 23.27], [2.02, 9.33, 23.89], [0.67, 11.45, 24.7], [3.36, 8.16, 0.53], [4.7, 12.62, 1.35], [3.36, 10.4, 1.97], [3.36, 7.1, 23.27], [4.7, 9.33, 23.89], [3.36, 11.45, 24.7], [-0.67, 8.24, 2.82], [-2.02, 12.61, 3.66], [-0.67, 10.43, 4.35], [-2.02, 8.22, 5.15], [-0.68, 12.64, 5.99], [-2.02, 10.44, 6.68], [-0.67, 8.24, 7.48], [-0.68, 10.47, 8.96], [-2.02, 8.24, 9.81], [-0.66, 12.7, 10.68], [-2.02, 10.44, 11.26], [-0.68, 8.32, 12.09], [-0.68, 11.54, 13.15], [-2.02, 7.06, 13.91], [-0.68, 9.3, 14.59], [-2.02, 11.48, 15.43], [-0.67, 7.1, 16.22], [-2.02, 9.29, 16.94], [-0.67, 11.49, 17.74], [-2.02, 7.1, 18.54], [-0.67, 9.3, 19.28], [-2.02, 11.5, 20.07], [-0.67, 7.11, 20.89], [-2.02, 9.3, 21.59], [-0.67, 11.51, 22.42], [2.02, 1.65, 2.82], [0.66, 6.03, 3.64], [2.01, 3.85, 4.35], [0.67, 1.66, 5.16], [2.02, 6.06, 5.98], [0.68, 3.87, 6.67], [2.01, 1.66, 7.48], [0.69, 6.06, 8.31], [2.02, 3.89, 8.96], [0.66, 1.65, 9.83], [2.0, 6.12, 10.69], [0.68, 3.85, 11.25], [2.02, 1.74, 12.09], [2.01, 4.95, 13.15], [0.66, 0.5, 13.9], [2.01, 2.72, 14.59], [0.66, 4.89, 15.4], [2.01, 0.52, 16.22], [0.67, 2.71, 16.94], [2.01, 4.91, 17.74], [0.67, 0.52, 18.55], [2.01, 2.72, 19.28], [0.67, 4.92, 20.08], [2.01, 0.53, 20.89], [0.67, 2.72, 21.59], [2.01, 4.93, 22.42], [2.02, 8.23, 2.82], [0.68, 12.62, 3.64], [2.01, 10.42, 4.34], [0.67, 8.24, 5.16], [2.01, 12.63, 5.97], [0.67, 10.45, 6.67], [2.03, 8.24, 7.49], [0.65, 12.64, 8.31], [2.02, 10.45, 9.02], [0.68, 8.24, 9.83], [2.04, 12.64, 10.67], [0.66, 10.43, 11.25], [2.03, 8.43, 12.08], [2.05, 11.5, 13.08], [0.68, 7.08, 13.9], [2.01, 9.3, 14.6], [0.68, 11.48, 15.4], [2.01, 7.1, 16.23], [0.67, 9.29, 16.94], [2.02, 11.49, 17.75], [0.67, 7.1, 18.55], [2.01, 9.3, 19.28], [0.67, 11.5, 20.08], [2.02, 7.11, 20.89], [0.67, 9.3, 21.59], [2.02, 11.51, 22.42], [4.7, 8.23, 2.82], [3.36, 12.61, 3.65], [4.7, 10.42, 4.34], [3.36, 8.24, 5.16], [4.7, 12.63, 5.97], [3.36, 10.43, 6.69], [4.69, 8.24, 7.49], [3.36, 12.62, 8.32], [4.69, 10.45, 9.02], [3.36, 8.29, 9.83], [4.67, 12.64, 10.67], [4.68, 8.43, 12.09], [4.66, 11.5, 13.08], [3.36, 7.1, 13.9], [4.7, 9.3, 14.6], [3.36, 11.47, 15.39], [4.7, 7.1, 16.23], [3.36, 9.3, 16.95], [4.7, 11.49, 17.75], [3.36, 7.1, 18.55], [4.7, 9.3, 19.28], [3.36, 11.5, 20.08], [4.7, 7.11, 20.89], [3.36, 9.3, 21.59], [4.7, 11.51, 22.42], [-2.02, 12.66, 8.38]], "top_of_the_easiest_route_A": [[-2.02, 8.16, 0.53], [-0.67, 12.62, 1.35], [-2.02, 10.4, 1.97], [-2.02, 7.1, 23.27], [-0.67, 9.33, 23.89], [-2.02, 11.45, 24.7], [0.67, 1.58, 0.53], [2.02, 6.04, 1.35], [0.67, 3.81, 1.97], [0.67, 0.52, 23.27], [2.02, 2.74, 23.89], [0.67, 4.87, 24.7], [0.67, 8.16, 0.53], [2.02, 12.62, 1.35], [0.67, 10.4, 1.97], [0.67, 7.1, 23.27], [2.02, 9.33, 23.89], [0.67, 11.45, 24.7], [3.36, 8.16, 0.53], [4.7, 12.62, 1.35], [3.36, 10.4, 1.97], [3.36, 7.1, 23.27], [4.7, 9.33, 23.89], [3.36, 11.45, 24.7], [-0.68, 8.23, 2.82], [-2.02, 12.6, 3.65], [-0.68, 10.41, 4.34], [-2.03, 8.22, 5.16], [-0.69, 12.61, 5.96], [-2.03, 10.4, 6.7], [-0.7, 8.22, 7.5], [-2.03, 12.59, 8.31], [-0.71, 10.4, 9.05], [-2.02, 8.26, 9.91], [-0.71, 12.62, 10.64], [-0.67, 11.62, 13.1], [-1.96, 7.17, 13.8], [-0.62, 9.34, 14.6], [-2.0, 11.5, 15.41], [-0.65, 7.15, 16.2], [-1.99, 9.32, 16.96], [-0.66, 11.51, 17.76], [-2.0, 7.12, 18.55], [-0.66, 9.33, 19.28], [-2.01, 11.52, 20.08], [-0.66, 7.12, 20.9], [-2.01, 9.31, 21.59], [-0.67, 11.52, 22.42], [2.01, 1.64, 2.82], [0.66, 6.02, 3.65], [2.01, 3.83, 4.34], [0.66, 1.64, 5.16], [2.0, 6.02, 5.96], [0.67, 3.83, 6.68], [2.0, 1.64, 7.48], [0.65, 6.03, 8.31], [2.01, 3.83, 9.04], [0.64, 1.63, 9.78], [2.01, 6.04, 10.65], [0.66, 3.8, 11.26], [1.84, 1.6, 12.02], [2.13, 4.9, 13.03], [0.68, 0.54, 13.99], [2.05, 2.75, 14.54], [0.71, 4.93, 15.38], [2.06, 0.56, 16.23], [0.7, 2.75, 16.93], [2.03, 4.93, 17.75], [0.69, 0.54, 18.54], [2.03, 2.74, 19.28], [0.68, 4.93, 20.08], [2.02, 0.54, 20.89], [0.68, 2.73, 21.59], [2.02, 4.94, 22.42], [2.01, 8.23, 2.82], [0.66, 12.6, 3.65], [2.0, 10.41, 4.35], [0.65, 8.22, 5.16], [2.0, 12.61, 5.96], [0.65, 10.4, 6.69], [1.98, 8.21, 7.49], [0.65, 12.6, 8.29], [2.0, 10.41, 8.98], [0.62, 8.2, 9.85], [2.0, 12.61, 10.62], [0.67, 10.39, 11.27], [1.99, 8.29, 12.08], [2.02, 11.6, 13.14], [0.66, 7.13, 13.86], [2.03, 9.35, 14.58], [0.7, 11.52, 15.44], [2.02, 7.13, 16.22], [0.7, 9.32, 16.98], [2.04, 11.52, 17.75], [0.68, 7.12, 18.55], [2.04, 9.33, 19.29], [0.69, 11.52, 20.08], [2.02, 7.12, 20.89], [0.68, 9.31, 21.59], [2.02, 11.52, 22.42], [4.7, 8.23, 2.83], [3.35, 12.6, 3.65], [4.7, 10.41, 4.36], [3.34, 8.22, 5.17], [4.69, 12.62, 5.96], [3.34, 10.41, 6.68], [4.68, 8.22, 7.47], [3.35, 12.61, 8.3], [4.69, 10.43, 8.98], [3.32, 8.21, 9.81], [4.69, 12.64, 10.66], [3.36, 10.41, 11.27], [4.62, 8.29, 12.1], [4.73, 11.57, 13.14], [3.34, 7.09, 13.95], [4.72, 9.35, 14.59], [3.39, 11.51, 15.41], [4.71, 7.13, 16.25], [3.38, 9.32, 16.94], [4.73, 11.52, 17.73], [3.36, 7.13, 18.55], [4.72, 9.33, 19.27], [3.38, 11.52, 20.07], [4.71, 7.12, 20.88], [3.37, 9.31, 21.59], [4.71, 11.52, 22.42], [-1.42, 9.36, 12.25]]}, "run_times": ["search for forms and paths on the learned potential PET-MAD, 26 runs (107 to 129 atoms): 2 to 2,682 s each on 8 vCPUs (AMD EPYC, Intel Xeon).", "search for forms and paths on the learned potential PET-MAD, 2 runs (127 to 129 atoms): 588 to 4,740 s each on 16 vCPUs (AMD EPYC, Intel Xeon).", "force constants on the learned potential PET-MAD, from which DFT's optimiser starts, 21 runs (127 to 129 atoms): 39 to 160 s each on 8 vCPUs (AMD EPYC, Intel Xeon).", "r²SCAN relaxations of forms, paths and saddles in the DFT code, 25 runs (127 to 129 atoms): 16 to 133 s each on one H100.", "r²SCAN single point, with a search for lower electronic states, in the DFT code, 26 runs (107 to 129 atoms): 35 to 59 s each on one H100.", "PBEsol stresses of the perfect crystal, for its lattice, in the DFT code (1 atoms): 6 s on 16 vCPUs (AMD EPYC).", "PBEsol single point, with a search for lower electronic states, in the DFT code, 10 runs (127 to 129 atoms): 22 to 28 s each on one H100.", "RPBE stresses of the perfect crystal, for its lattice, in the DFT code (1 atoms): 5 s on 16 vCPUs (AMD EPYC).", "RPBE single point, with a search for lower electronic states, in the DFT code, 10 runs (127 to 129 atoms): 22 to 28 s each on one H100.", "r²SCAN single point, with a search for lower electronic states, in the DFT code, 2 runs (108 to 128 atoms): 39 to 41 s each on one H200.", "PBEsol single point, with a search for lower electronic states, in the DFT code (128 atoms): 24 s on one H200.", "RPBE single point, with a search for lower electronic states, in the DFT code (128 atoms): 21 s on one H200.", "r²SCAN relaxations of forms, paths and saddles in the DFT code, 6 runs (107 to 108 atoms): 192 to 526 s each on 8 vCPUs (AMD EPYC, AMD EPYC 9755).", "PBEsol single point, with a search for lower electronic states, in the DFT code, 5 runs (107 to 108 atoms): 139 to 421 s each on 8 vCPUs (AMD EPYC, AMD EPYC 9755).", "RPBE single point, with a search for lower electronic states, in the DFT code, 5 runs (107 to 108 atoms): 259 to 477 s each on 8 vCPUs (AMD EPYC, AMD EPYC 9755, Intel Xeon 6975P-C)."]}